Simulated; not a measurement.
{"formula": "La6CoBr10", "space_group": "P-1", "property": "band gap", "method": {"name": "HSE06, without phonons or spin–orbit coupling", "program": "dft", "known_error": "In our tests on 44 magnetic insulators of 3d metals, HSE06 missed the measured gap, mostly an edge of absorption, by 0.7 eV on average, and was usually too wide."}, "notes": ["Whether the gap is direct is judged in the zone of the magnetic cell, which is twice as large as the crystal's primitive cell and folds its bands.", "HSE06 can hold up moments and open a false gap in a compound that is really a metal, as many with one d electron or a mixed valence are.", "The remaining notes are on the crystal's structure and ground state.", "r²SCAN+rVV10 can choose the wrong magnetic order, or give one to a crystal that really has none."], "caution": "Some of these results are doubtful; see the notes after them.", "structure": {"cell": {"a": 7.826, "b": 9.055, "c": 9.848, "alpha": 118.83, "beta": 106.77, "gamma": 98.65}, "sites": [["La", "2i", -0.0032, 0.8441, 0.6545], ["La", "2i", 0.1153, 0.7681, 0.0349], ["La", "2i", 0.3929, 0.2506, 0.1769], ["Co", "1a", 0, 0, 0], ["Br", "2i", 0.128, 0.8703, 0.3828], ["Br", "2i", 0.1632, 0.5759, 0.7019], ["Br", "2i", 0.2669, 0.4646, 0.039], ["Br", "2i", 0.4367, 0.3115, 0.5152], ["Br", "2i", 0.4446, 0.0525, 0.8324]], "relaxed_in": "r²SCAN+rVV10", "starting_structure": "a guess, made by putting other elements into another crystal's structure, and relaxing or resizing it with learned potentials"}, "values": {"band_gap_eV": 0.85, "gap_type": "indirect, but nearly direct", "least_direct_gap_eV": 0.87, "sizes_of_the_largest_moments_within_atomic_spheres_μB": {"Co": 1.48, "La": 0.13}}, "ground_state": {"method": "r²SCAN+rVV10", "program": "dft", "energy_above_hull_meV_per_atom": 12, "band_gap_eV": 0.47, "magnetic_order": "antiferromagnetic", "kind_of_order_is_decided_in_this_method": false}, "notes_on_the_results": {"notes": ["The moments change markedly in HSE06: one on Co is 1.48 μB, against 0.58 μB in r²SCAN+rVV10.", "The remaining notes are on the crystal's structure and ground state.", "The crystal's relaxation moved far from the starting structure.", "The magnetic order is undecided, since the lowest states are too close to rank with confidence. The spins lie 7.8 Å or more apart and hardly couple, so they would be paramagnetic at all but the lowest temperatures.", "The gap depends on the order: in r²SCAN+rVV10 and on the same k-points, another state, with a net moment of 1.0 μB per formula unit, has a gap that is 0.08 eV narrower."]}, "run_times": {"this_property": ["HSE06 single point with band energies, 2 runs (34 atoms, 6 k-points, bands at 9 k-points, spin-polarised): 3.2 to 5.0 min each on 32 vCPUs (Intel Xeon).", "PBEsol+U single point, 6 runs (34 atoms, 4 k-points, spin-polarised): 27 to 93 s each on 4 vCPUs (Intel Xeon), summing to 6.6 min.", "PBEsol+U search for the lowest filling of the orbitals (34 atoms, 4 k-points, spin-polarised, light settings): 4.2 min on 4 vCPUs (Intel Xeon).", "Together these used 5.1 vCPU-hours."]}}